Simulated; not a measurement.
{"series": "Paramagnetic pairs with Hf on a site of La in hexagonal La₂O₃, at the charge +2", "what_changes": "its partner (a small v is a vacancy)", "about": "These values are gathered from the members' own records, and the series may have further members that aren't given here. A pair of members is compared in the methods that have both. The methods disagree on it if two put it in opposite orders, each by more than any stated margin, and it's otherwise too close to tell if one is within that margin. Signs are counted likewise. A percentage is null where the mean size is within the margin. Agreement between methods doesn't show that they're right.", "quantities": [{"quantity": "the principal hyperfine coupling of ¹³⁹La, for the shell and along the axis where it's largest in HSE06, in MHz", "methods_and_checks": ["These are calculated by DFT in VASP, in HSE06, a dielectric-dependent PBE0, r²SCAN and PBEsol, all at HSE06's static structure, with no spin–orbit coupling. Even in the hybrids, a small isotropic part can be off by tens of per cent or more for that reason, as each record's tests on radicals show. Each cell has one k-point. For the same spin density a coupling goes as 1/S. Against measured couplings, HSE06's median error in size was 7% for nuclei other than transition-metal guests' own, which passed our check, and 39% for those, which missed it: d³ and d⁵ ions were too small, and the d⁷ and d⁸ ions of Co, Ni and Cu too large."], "members": [{"member": "O_i, S = 1/2", "HSE06": 48.9, "DD-PBE0": 47.8, "r²SCAN": 55.8, "PBEsol": 35.2}, {"member": "v_O, S = 1/2", "note": "on site 2 of O's 2 kinds (4 La at a mean 2.39 Å in the crystal)", "HSE06": 301.0, "DD-PBE0": 300.0, "r²SCAN": 300.0}]}, {"quantity": "the principal hyperfine coupling of ¹⁷O, for the shell and along the axis where it's largest in HSE06, in MHz", "methods_and_checks": ["These are calculated by DFT in VASP, in HSE06, a dielectric-dependent PBE0, r²SCAN and PBEsol, all at HSE06's static structure, with no spin–orbit coupling. Even in the hybrids, a small isotropic part can be off by tens of per cent or more for that reason, as each record's tests on radicals show. Each cell has one k-point. For the same spin density a coupling goes as 1/S. Against measured couplings, HSE06's median error in size was 7% for nuclei other than transition-metal guests' own, which passed our check, and 39% for those, which missed it: d³ and d⁵ ions were too small, and the d⁷ and d⁸ ions of Co, Ni and Cu too large."], "members": [{"member": "O_i, S = 1/2", "HSE06": -274.0, "DD-PBE0": -269.0, "r²SCAN": -293.0, "PBEsol": -199.0}, {"member": "v_O, S = 1/2", "note": "on site 2 of O's 2 kinds (4 La at a mean 2.39 Å in the crystal)", "HSE06": -7.91, "DD-PBE0": -7.9, "r²SCAN": -8.46, "PBEsol": -5.27}], "agreement": {"margin": 1.0, "all methods": {"on_each_member's_sign": {"agree": 2, "disagree": 0}, "on_each_pair's_order": {"agree": 1, "disagree": 0}}, "DD-PBE0 against HSE06": {"on_each_member's_sign": {"agree": 2, "disagree": 0}, "on_each_pair's_order": {"agree": 1, "disagree": 0}, "mean_difference": 2.5, "mean_absolute_difference_as_percent_of_the_mean_size": 1.8, "mean_absolute_difference_in_changes_between_members_as_percent_of_their_mean_size": 1.9}, "r²SCAN against HSE06": {"on_each_member's_sign": {"agree": 2, "disagree": 0}, "on_each_pair's_order": {"agree": 1, "disagree": 0}, "mean_difference": -9.78, "mean_absolute_difference_as_percent_of_the_mean_size": 6.9, "mean_absolute_difference_in_changes_between_members_as_percent_of_their_mean_size": 6.9}, "PBEsol against HSE06": {"on_each_member's_sign": {"agree": 2, "disagree": 0}, "on_each_pair's_order": {"agree": 1, "disagree": 0}, "mean_difference": 38.8, "mean_absolute_difference_as_percent_of_the_mean_size": 27.5, "mean_absolute_difference_in_changes_between_members_as_percent_of_their_mean_size": 27.2}}}]}